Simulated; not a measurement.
{"film": "amorphous Ga–Zn oxide (Ga:Zn = 1:1)", "defect": "one H in an oxygen vacancy", "series": "Single H atoms in oxygen vacancies in amorphous Ga–Zn oxide (Ga:Zn = 1:1), from site to site", "method": "Plane-wave PAW DFT in our DFT code, at the one k-point (¼, ¼, ¼) and at the film's own fixed lattice. r²SCAN found the structures, with the middle of a smooth cutoff at 330 eV in the searches and then at 540 eV. HSE06, DD-PBE0 and HISS are single points at those structures, at 510 eV. DD-PBE0 has 1/ε∞ = 0.306 of exact exchange, by the film's calculated ε∞, and HISS is a double range-separated hybrid. An even number of electrons was relaxed without spin, and then tested for a lower magnetic state in r²SCAN, but in the hybrids only at saddles with a narrow gap. \"HSE06, relaxed\" is no single point, but has each structure converged again in HSE06. At each charge DFT relaxed starting structures about the site, and for a full shell that stayed there a learned potential proposed more. The lowest form at the site was taken, which needn't be the lowest in the cell. Where hops were searched, it then settled, step by step, into any lower minimum that it reaches with its electrons kept, either over less than 0.2 eV or, if that minimum is no hop away, by a way no higher than its lowest hop. Values are for the settled form unless they say otherwise. Only forms with the H on metal were searched, and a hydroxyl beside trapped electrons may lie lower. Further electrons count as the defect's if a metal within 4.2 Å of the H has a good share of them, so their trap may be a new bond beside it. Some starts at −1 moved metals or an O by 1 to 3 Å to make room for one, and how fast such a form arises is unknown. The learned potential followed up only the first round of those starts, and only where that gave a new or lower form. A hop moves an O or H by over 1.5 Å to another site, or changes what an H is bonded to. It keeps any trapped electrons at every minimum and saddle on its way, and in r²SCAN has a barrier back of at least 0.15 eV. Its barrier is r²SCAN's highest saddle over the start, with no zero-point energy or correction for images. Where it has several, those within 0.1 eV of that one were tested too, and some lower ones, as where its prefactor is large. Its rate adds the waiting time over any of them that lengthens the wait by a quarter or more in some method. An untested one may still be the slowest. A rate is along that one way, and counts no time in any minimum but the start. A hop's end may fall further. A single hop may be undone, so these aren't the activation energies of diffusion. Climbing-image nudged elastic bands (NEBs) ran towards the likeliest neighbouring minima. A saddle was sought at each hump, and any that converged was relaxed down both sides, until saddles, or NEBs with no hump, joined the two ends, or a few rounds had run. The lowest hops found are given, with each sort of end in turn. Rates are from harmonic transition-state theory with quantum modes and no thermal expansion, times Skodje and Truhlar's tunnelling factor for a parabolic barrier. A prefactor is one saddle's rate divided by exp(−barrier/kT), so it includes the zero-point energy, which the barrier leaves out. Every method's rate has r²SCAN's prefactor, in which any other mode within 15 cm⁻¹ of zero counts as 15. The modes are the whole cell's, at the lower cutoff. Structures and charges are r²SCAN's. In, Ga and Zn count as bonded to O within 2.65, 2.35 and 2.5 Å, and to H within 2.45, 2.2 and 2.25. A bond to O is broken or made if it passes that by 0.15 Å on both sides. Coordinates are in Å from the O, the vacant site, the H or the middle of two H.", "film's_making": "The film is modelled by 8 cubic, periodic and stoichiometric cells of 162 atoms, with no surface and no hydrogen of their own. A learned potential cooled each from a melt, at 10 K/ps from 1,900 to 700 K, at no pressure. r²SCAN relaxed the cells to zero pressure, though a cube keeps a shear stress of about 1 GPa, and aged them: it put a vacancy (neutral, and +2) or a proton at each O, or a hydride beside each metal atom, relaxed, undid that and relaxed again, and kept any form that was over 0.04 eV lower with no O–O or metal–metal bond. A wider search can still find lower ones. A sputtered or ALD film isn't made so, and its structure may differ.", "known_errors": "At 34 sites r²SCAN's search was repeated with twice the effort and another seed. Of their 50 lowest barriers, 37 stayed within 0.05 eV. The rest moved by a median of 24%, and three several-fold, mostly as the defect began in another form. At the full cutoff and with opposite finite differences, 12 hops' r²SCAN prefactors moved by 0.08 of a decade (root mean square; 20%), but the harmonic approximation itself wasn't tested. Converged again in cells eight times as large, in r²SCAN at the lower cutoff, 61 barriers moved by 0.10 eV (root mean square; 12% of their mean), and most where the defect rearranges the film widely. Nine more had saddles whose filled level lay over r²SCAN's conduction edge or within 0.3 eV of it, and at least four of those ionised. Even with their electrons kept at the defect, the nine fell by 25% on average (17% in HSE06 at those structures), and two by over 75%. At the same structures, 31 r²SCAN barriers differed in VASP by 0.05 eV (root mean square; 6%). Against the RPA at the same structures, 36 barriers of defects with H were on average 12% lower in r²SCAN, and 7 to 8% in HSE06 and DD-PBE0, while HISS's scattered by 12%. For 24 of bare vacancies, the root mean square difference was 5% in HSE06 and DD-PBE0, 10% in r²SCAN and 14% in HISS.", "lab_check": "We found no measured barrier or rate that is known to be this defect's, so these values are unchecked. Models of films' anneals and transistors' drift that were built on like calculations have missed their tests against measurements.", "cell": {"atoms": "Ga36 Zn36 O90", "side_Å": 12.7, "film's_density_g/cm³": 5.17}, "site": "cell 5, site 101 (Ga2Zn), an O that was chosen at random, apart from its cell's others", "charges": [{"charge": "+1", "start": {"vacant_O_site_in_the_perfect_film": {"its_metals_(and_how_many_O_each_has)": "Ga at 1.84 Å (4 O), Ga at 1.89 Å (4 O), Zn at 1.91 Å (3 O)", "Bader_charge_e": -1.28, "electron's_potential_energy_over_the_mean_at_O_eV": -0.46}, "hydrogen_is": "H on metal", "hydrogen": [{"nearest_O_Å": 2.831, "its_metals": "Ga at 1.66 Å (3 O), Zn at 1.71 Å (2 O)", "Bader_charge_e": -0.42}]}, "search": "49 relaxations at neighbouring places, 24 NEBs and 31 saddles", "hops": [{"hop": "from H on metal to a hydroxyl", "saddles_on_the_way": 1, "H_moves_Å": [2.5], "film's_change": {"furthest_move": "Zn by 0.43 Å"}, "saddle": {"its_unstable_mode_moves_most": "H", "hydrogen": [{"nearest_O_Å": 1.421, "next_O_Å": 2.69, "between_those_O_Å": 2.85, "nearest_O's_metals": "Ga at 1.87 Å (4 O), Ga at 1.90 Å (4 O), Zn at 2.23 Å (4 O)", "its_metals": "Zn at 1.93 Å (2 O), Ga at 1.93 Å (3 O)", "Bader_charge_e": 0.04}], "atoms_within_3.5_Å_of_the_moving_H_xyz": "H 0.00 0.00 0.00; O -1.26 0.58 -0.30; Zn 1.14 -1.55 -0.03; Ga 1.34 0.94 1.02; Ga -0.90 1.00 -2.08; Ga -1.47 2.07 0.86; O -0.07 -0.56 -2.63; O 0.32 2.56 0.79; O 0.47 0.58 2.60; O -0.22 -2.90 -0.54; Ga -0.02 -1.03 3.27; Zn -3.33 -0.05 -0.87", "imaginary_wavenumber_cm⁻¹": 1224}, "end": {"hydrogen_is": "a hydroxyl", "hydrogen": [{"nearest_O_Å": 0.975, "next_O_Å": 2.47, "between_those_O_Å": 2.81, "nearest_O's_metals": "Ga at 1.92 Å (4 O), Ga at 1.96 Å (4 O), Zn at 2.25 Å (4 O)", "Bader_charge_e": 0.61}], "trapped_electrons": {"of_the_highest_filled_level": "Ga with 3 O has 19% (and gains 0.72 e), Zn with 2 O has 18% (and gains 0.48 e)", "closest_of_those_metals": "Ga–Zn at 2.47 Å, against 3.26 in the perfect film"}}, "end_over_the_start_eV": {"r²SCAN": 0.41, "HSE06": 0.39, "DD-PBE0": 0.44, "HISS": 0.53, "HSE06, relaxed": 0.39}, "barrier_eV": {"r²SCAN": 1.27, "HSE06": 1.33, "DD-PBE0": 1.41, "HISS": 1.55, "HSE06, relaxed": 1.33}, "barrier's_range_across_methods": {"eV": 0.29, "percent_of_their_mean": 21}, "zero-point_change_eV": -0.08, "rates": {"100 °C": {"prefactor_THz": 130.0, "log10_of_the_rate_per_second": {"r²SCAN": -3.0, "HSE06": -3.8, "DD-PBE0": -4.9, "HISS": -6.9, "HSE06, relaxed": -3.8}, "range_in_decades": 3.9, "H's_rate_over_D's": 3.5}, "250 °C": {"prefactor_THz": 44.0, "log10_of_the_rate_per_second": {"r²SCAN": 1.5, "HSE06": 0.9, "DD-PBE0": 0.1, "HISS": -1.3, "HSE06, relaxed": 0.9}, "range_in_decades": 2.8, "H's_rate_over_D's": 2.1}, "400 °C": {"prefactor_THz": 29.0, "log10_of_the_rate_per_second": {"r²SCAN": 4.0, "HSE06": 3.5, "DD-PBE0": 2.9, "HISS": 1.8, "HSE06, relaxed": 3.5}, "range_in_decades": 2.2, "H's_rate_over_D's": 1.8}}}, {"hop": "from H on metal to a hydroxyl", "saddles_on_the_way": 2, "H_moves_Å": [3.09], "film's_change": {"furthest_move": "Zn by 1.16 Å", "move_over_0.5_Å": "1 Zn", "bonds_broken": "1 Zn–O", "bonds_made": "1 Zn–O"}, "saddle": {"its_unstable_mode_moves_most": "H", "hydrogen": [{"nearest_O_Å": 1.659, "its_metals": "Zn at 1.77 Å (3 O), Ga at 2.13 Å (3 O)", "Bader_charge_e": -0.02}], "atoms_within_3.5_Å_of_the_moving_H_xyz": "H 0.00 0.00 0.00; O 0.74 -1.48 -0.10; Zn -1.60 0.12 -0.75; Ga -0.44 1.96 0.72; O -2.25 -1.64 -0.89; O -1.12 -1.45 2.42; Zn 1.11 -2.21 -1.85; O -1.43 1.63 2.24; Zn -1.91 -2.32 0.91; O 1.14 2.76 1.21; Ga 1.08 -2.89 1.04; O -1.97 0.57 -2.79", "imaginary_wavenumber_cm⁻¹": 1171}, "end": {"hydrogen_is": "a hydroxyl", "hydrogen": [{"nearest_O_Å": 0.966, "next_O_Å": 2.6, "between_those_O_Å": 3.26, "nearest_O's_metals": "Ga at 1.88 Å (4 O), Zn at 2.03 Å (4 O)", "Bader_charge_e": 0.59}], "trapped_electrons": {"of_the_highest_filled_level": "Zn with 2 O has 20% (and gains 0.52 e), Ga with 3 O has 18% (and gains 0.67 e), Zn with 5 O has 5% (and gains 0.00 e)", "closest_of_those_metals": "Zn–Ga at 2.42 Å, against 3.26 in the perfect film"}}, "end_over_the_start_eV": {"r²SCAN": -0.59, "HSE06": -0.64, "DD-PBE0": -0.61, "HISS": -0.56, "HSE06, relaxed": -0.64}, "barrier_eV": {"r²SCAN": 1.49, "HSE06": 1.6, "DD-PBE0": 1.71, "HISS": 1.89, "HSE06, relaxed": 1.6}, "barrier's_range_across_methods": {"eV": 0.41, "percent_of_their_mean": 24}, "zero-point_change_eV": -0.11, "rates": {"100 °C": {"prefactor_THz": 400.0, "log10_of_the_rate_per_second": {"r²SCAN": -5.5, "HSE06": -7.0, "DD-PBE0": -8.4, "HISS": -10.9, "HSE06, relaxed": -7.0}, "range_in_decades": 5.5, "H's_rate_over_D's": 3.5}, "250 °C": {"prefactor_THz": 130.0, "log10_of_the_rate_per_second": {"r²SCAN": -0.2, "HSE06": -1.3, "DD-PBE0": -2.3, "HISS": -4.1, "HSE06, relaxed": -1.3}, "range_in_decades": 3.9, "H's_rate_over_D's": 2.2}, "400 °C": {"prefactor_THz": 79.0, "log10_of_the_rate_per_second": {"r²SCAN": 2.8, "HSE06": 1.9, "DD-PBE0": 1.1, "HISS": -0.3, "HSE06, relaxed": 2.0}, "range_in_decades": 3.0, "H's_rate_over_D's": 1.8}}}, {"hop": "from H on metal to a hydroxyl", "saddles_on_the_way": 1, "H_moves_Å": [2.69], "film's_change": {"furthest_move": "Ga by 0.92 Å", "move_over_0.5_Å": "1 Ga and 3 O", "bonds_broken": "2 Ga–O and 1 Zn–O", "bonds_made": "1 Zn–O"}, "saddle": {"its_unstable_mode_moves_most": "H", "hydrogen": [{"nearest_O_Å": 1.505, "its_metals": "Ga at 1.82 Å (3 O)", "Bader_charge_e": -0.05}], "atoms_within_3.5_Å_of_the_moving_H_xyz": "H 0.00 0.00 0.00; O 0.60 0.35 -1.33; Ga -1.81 -0.05 -0.15; Ga -0.37 0.27 2.19; Zn 0.12 2.32 -1.09; O -1.97 1.69 -0.88; O 0.71 2.56 0.71; O -1.94 -1.57 -1.24; Zn 2.55 -0.06 -1.22; O 1.27 0.72 2.89; O -1.53 1.77 2.27; Zn 2.33 1.79 1.52; Zn 0.33 0.22 -3.31; O -3.19 -0.27 1.05; Ga -0.68 -2.43 -2.32", "imaginary_wavenumber_cm⁻¹": 1308}, "end": {"hydrogen_is": "a hydroxyl", "hydrogen": [{"nearest_O_Å": 0.967, "next_O_Å": 2.72, "between_those_O_Å": 3.43, "nearest_O's_metals": "Zn at 2.01 Å (5 O), Zn at 2.06 Å (4 O), Zn at 2.14 Å (4 O)", "Bader_charge_e": 0.54}], "trapped_electrons": "weren't traced to particular atoms"}, "end_over_the_start_eV": {"r²SCAN": 0.14, "HSE06": 0.05, "DD-PBE0": 0.07, "HISS": 0.12, "HSE06, relaxed": 0.05}, "barrier_eV": {"r²SCAN": 1.58, "HSE06": 1.64, "DD-PBE0": 1.68, "HISS": 1.81, "HSE06, relaxed": 1.64}, "barrier's_range_across_methods": {"eV": 0.23, "percent_of_their_mean": 14}, "zero-point_change_eV": -0.08, "rates": {"100 °C": {"prefactor_THz": 560.0, "log10_of_the_rate_per_second": {"r²SCAN": -6.6, "HSE06": -7.4, "DD-PBE0": -8.0, "HISS": -9.7, "HSE06, relaxed": -7.4}, "range_in_decades": 3.1, "H's_rate_over_D's": 4.2}, "250 °C": {"prefactor_THz": 170.0, "log10_of_the_rate_per_second": {"r²SCAN": -1.0, "HSE06": -1.6, "DD-PBE0": -2.0, "HISS": -3.2, "HSE06, relaxed": -1.6}, "range_in_decades": 2.2, "H's_rate_over_D's": 2.2}, "400 °C": {"prefactor_THz": 110.0, "log10_of_the_rate_per_second": {"r²SCAN": 2.2, "HSE06": 1.8, "DD-PBE0": 1.4, "HISS": 0.5, "HSE06, relaxed": 1.7}, "range_in_decades": 1.7, "H's_rate_over_D's": 1.8}}}]}], "note_on_the_runs": "A run of rough relaxations has up to four, with the time of all and the steps of the longest.", "run_times": ["rough r²SCAN relaxations of a search, in our DFT code, 15 runs (162 atoms): 476 to 1,140 s each on 4 vCPUs (AMD EPYC, Intel Xeon).", "rough r²SCAN bands, with their saddles and descents, in our DFT code, 24 runs (162 atoms): 183 to 4,820 s each on 4 vCPUs (AMD EPYC, Intel Xeon).", "r²SCAN saddle search and single point, in our DFT code, 3 runs (162 atoms): 247 to 535 s each on 8 vCPUs (AMD EPYC, Intel Xeon).", "single points in HSE06, DD-PBE0, HISS, with the search for lower states, in our DFT code, 6 runs (162 atoms): 38 to 63 s each on one H100.", "HSE06 saddle search and single point, in our DFT code, 3 runs (162 atoms): 26 to 29 s each on one H100.", "r²SCAN relaxation and single point, in our DFT code, 3 runs (162 atoms): 291 to 358 s each on 8 vCPUs (AMD EPYC, Intel Xeon).", "HSE06 relaxation and single point, in our DFT code, 3 runs (162 atoms): 25 to 28 s each on one H100.", "the whole cell's rough r²SCAN force constants, by finite differences, in our DFT code, 4 runs (162 atoms): 159 to 172 s each on one H100."]}